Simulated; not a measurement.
{"reaction": "Mo(CH2CHCH2)Cp(CO)2 + Al(N(CH3)2)3 → Mo(N(CH3)2)Cp(CO)2 + Al(CH2CHCH2)(N(CH3)2)2", "what": "Exchange of ligands in the gas: CH2CHCH2 on Mo changes places with N(CH3)2 on the Al of Al(N(CH3)2)3.", "abbreviations": {"Cp": "cyclopentadienyl, C5H5", "CH2CHCH2": "allyl"}, "about": "One reaction of two uncharged molecules in the gas. The first is a precursor for atomic layer or chemical vapour deposition, a fragment of one or the product of its earlier exchanges, and the other a co-reactant, etchant, by-product or radical that it may meet. Such reactions run where doses overlap, and are only analogues of those on a surface. The reaction was listed by rule, so the same pair may react faster in another way, and its molecules may never have been made. Each is taken as a monomer, though some, such as BH3 and many of Al's, dimerise. Formulas show which atoms are joined, and no multiple bonds.", "method": {"program": "PySCF 2.15.1, in Gaussian basis sets with density fitting. Elements beyond Kr have scalar-relativistic core potentials, and lighter ones no relativity.", "search": "The learned potential OrbMol-v2 searched each molecule's shapes, conformers and spins. It sought the path from random guesses with the bonds half made, and by drawing the free molecules together, and followed each saddle down on both sides. Isomers of one complex are taken to interconvert freely.", "structures": "The lowest few forms of each molecule and the lowest path's saddles were relaxed in ωB97X-D3(BJ), in def2-TZVP with def2-SVP on C and H. So were that path's intermediates, and the reactants' complex and the deepest one where the potential binds them by over 34 kJ/mol, in one whole spin. That functional also gave the harmonic vibrations (by finite differences), the dipoles, the Mayer bond orders and the Hirshfeld charges, whose free atoms are spherical, spin-restricted Hartree–Fock ones.", "energies": "Single points on those structures in def2-TZVPD, with no counterpoise correction. ωB97M-V is the main method, and each molecule has the spin that is lowest in it. Open shells are unrestricted, and so is a singlet saddle, pair's complex or molecule with a partly filled d shell, where ωB97X-D3(BJ) finds that lower. Those states were tested for stability only in that functional, from which the others start. The d⁰ molecules of Cr, Ru and Os were tested too, unless a doubt says otherwise, but are taken as open shells only where all four functionals prefer that by 8 kJ/mol or more, since exact exchange favours it. Other singlet molecules are restricted and untested. r²SCAN has no exact exchange, and usually puts barriers too low. Spin–orbit coupling is left out, but for the levels of free O, OH and halogen atoms, which are from separate first-order PBE0 runs in our DFT code.", "thermal_terms": "Ideal gases at 1 bar, of rigid rotors with unscaled harmonic vibrations, each in one conformer. The entropy of modes under about 100 cm⁻¹ is damped by Grimme's formula. All the methods share these terms."}, "known_errors": ["Against measurements on small molecules, ωB97M-V missed three of our five marks. Its reaction enthalpies are off by 7 kJ/mol on average (8%) in 27 cases with no transition metal, which passed, and by 20 (24%) in 14 with one, which missed. Its 16 rates of abstraction are off threefold on average, which passed. Its 12 other rates are off twentyfold, and their changes between like cases by 106%, which missed. The worst are its only two of transition metals: Ti(NMe2)4 with NH3 is ten million times too slow, for no known reason, and Fe(CO)4 with H2, which changes spin, 20,000 times too fast. Its 20 activation energies are off by 7 kJ/mol (42%), which missed. In that order CCSD(T), which lacks that Ti case, is off by 6%, 16%, elevenfold, eightfold and 21%. Four more cases have no calculated rate. Nearly all the rates are of silanes and germanes, and none is of Mo, W, Ru, Rh or Ir, nor of an exchange between centres, a silylation, an addition to an oxo or a transfer of O.", "In 47 random cases with a rate, most of them small, a separate search from other random starts gave one over ten times higher in 1 (2%), by 300,000 times, and over ten times lower in 2.", "DFT refines only the potential's lowest saddle for a stage, unless that fails. "], "molecules": {"Mo(CH2CHCH2)Cp(CO)2": {"spin": "singlet", "reacting_bonds": ["Mo–C 2.20 Å, order 0.59; summed over that group's 3 donor atoms, 1.98"], "charges_e": ["Mo +0.38"], "dipole_D": 3.95, "symmetry_number": 1}, "Al(N(CH3)2)3": {"spin": "singlet", "reacting_bonds": ["Al–N 1.78 Å, order 1.11"], "charges_e": ["Al +0.58"], "dipole_D": 0.0, "symmetry_number": 6}, "Mo(N(CH3)2)Cp(CO)2": {"spin": "singlet", "reacting_bonds": ["Mo–N 1.95 Å, order 0.90"], "charges_e": ["Mo +0.40"], "dipole_D": 3.92, "symmetry_number": 1}, "Al(CH2CHCH2)(N(CH3)2)2": {"spin": "singlet", "reacting_bonds": ["Al–C 1.96 Å, order 0.99; summed over that group's 3 donor atoms, 1.14"], "charges_e": ["Al +0.56"], "dipole_D": 0.84, "symmetry_number": 1}}, "reaction_enthalpy_at_298_K_kJ_mol": {"ωB97M-V": 122.0, "PW6B95-D3(BJ)": 122.0, "PBE0-D3(BJ)": 122.0, "r²SCAN-D4": 110.9, "range": "11.1 kJ/mol, 9% of their mean size", "signs": "agree"}, "of_which_zero_point_kJ_mol": -5.5, "reaction_entropy_at_298_K_J_mol_K": 37.6, "ωB97M-V_reaction_free_energy_at_1_bar_kJ_mol": {"100 °C": 108.5, "200 °C": 105.4, "300 °C": 102.5, "400 °C": 99.6}, "paths": [{"whole_spin": "singlet", "tries": 408, "path": "The lowest found, which DFT didn't confirm whole, so it has no rate. A lower one may exist.", "stages": [{"no_saddle_in_DFT": "The potential has one between the reactants' complex and an intermediate with both the old and the new bonds. Its run crashed, or ran out of time or memory."}, {"no_saddle_in_DFT": "The potential has one between an intermediate with both the old and the new bonds and the products' complex. Its run crashed, or ran out of time or memory."}], "lowest_complexes_found": [{"what": "the reactants' complex", "enthalpy_over_the_free_reactants_at_298_K_kJ_mol": {"ωB97M-V": -34.5, "PW6B95-D3(BJ)": -33.4, "PBE0-D3(BJ)": -32.7, "r²SCAN-D4": -29.9, "range": "4.6 kJ/mol, 14% of their mean size", "signs": "agree"}, "entropy_at_298_K_J_mol_K": -183.7, "parting": ["Mo–C 2.20 Å, order 0.59; summed over that group's 3 donor atoms, 1.97", "Al–N 1.78 Å, order 1.09"], "forming": ["Mo–N 4.81 Å, order 0.00", "Al–C 3.77 Å, order 0.02"], "charge_on_the_first_reactants_atoms_e": 0.01}, {"what": "an intermediate with both the old and the new bonds", "enthalpy_over_the_free_reactants_at_298_K_kJ_mol": {"ωB97M-V": 8.4, "PW6B95-D3(BJ)": 8.8, "PBE0-D3(BJ)": 13.1, "r²SCAN-D4": 8.0, "range": "5.1 kJ/mol, 53% of their mean size", "signs": "agree"}, "entropy_at_298_K_J_mol_K": -212.1, "parting": ["Mo–C 2.48 Å, order 0.56; summed over that group's 3 donor atoms, 0.75", "Al–N 1.96 Å, order 0.60"], "forming": ["Mo–N 2.29 Å, order 0.48", "Al–C 2.04 Å, order 0.86; summed over that group's 3 donor atoms, 0.99"], "charge_on_the_first_reactants_atoms_e": 0.14}]}], "run_times": ["search over shapes, conformers and spins, with the learned potential OrbMol-v2, 2 runs (23 to 24 atoms): 249 to 376 s each on 4 vCPUs (AMD EPYC).", "ωB97X-D3(BJ) relaxations and vibrations, and single points in four functionals, in PySCF, 2 runs (23 to 27 atoms): 2,942 to 3,014 s each on 8 vCPUs (AMD EPYC, Intel Xeon).", "search over shapes, conformers and spins, with the learned potential OrbMol-v2, 2 runs (27 to 28 atoms): 123 to 127 s each on 16 vCPUs (AMD EPYC).", "ωB97X-D3(BJ) relaxations and vibrations, and single points in four functionals, in PySCF, 2 runs (24 to 28 atoms): 1,302 to 7,088 s each on 16 vCPUs (AMD EPYC).", "search for a reaction's path, with the learned potential OrbMol-v2, 2 runs (51 atoms): 3,696 to 10,347 s each on 16 vCPUs (AMD EPYC, Intel Xeon).", "a saddle search in PySCF, with no result as it passed its time limit, 2 runs: 60,004 s each on 32 vCPUs (AMD EPYC).", "a saddle search in PySCF, with no result as it passed its time limit, 2 runs: 60,004 s each on 60 vCPUs (AMD EPYC, Intel Xeon).", "ωB97X-D3(BJ) relaxation of a complex, its vibrations, and single points in four functionals, in PySCF, 2 runs (51 atoms): 36,956 to 41,461 s each on 32 vCPUs (AMD EPYC).", "search for a reaction's path, with the learned potential OrbMol-v2 (51 atoms): 4,696 s on 32 vCPUs (Intel Xeon)."]}